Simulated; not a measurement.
{"formula": "Ni2IrSe4", "space_group": "Imma", "property": "Bader charges", "method": {"name": "r²SCAN, with Bader's analysis of the density", "program": "our DFT code", "known_error": "In our tests on over 100 crystals, our DFT code's and VASP's mean charges of an element differed by 0.01 e in the median, and by about 0.3 e at most, in perchlorates, where our DFT code's match a calculation with all the electrons."}, "notes": ["Sites are numbered by element in the order of the structure's list, and are given only where an element's atoms differ by 0.05 e or more.", "A Bader charge is not an oxidation state: in a salt it's usually smaller, and in an alloy it also counts how the atoms share the space.", "Our own script averages the atoms' charges, and gives any maximum of the density on a bond between two like atoms of a non-metal or metalloid to those atoms.", "Electrons between the atoms, as in an electride, count as an atom's unless the density has a maximum there.", "The values leave out spin–orbit coupling.", "The remaining notes are on the crystal's structure and ground state.", "Without a U, r²SCAN can turn an insulating sulfide or selenide with moments into a metal, as r²SCAN did GaV₄S₈ in our tests, though most such metals had no gap in HSE06 either."], "caution": "The crystal's structure or ground state is in some doubt; see the notes after the results.", "values": {"mean_charges_e": {"Ni": 0.47, "Ir": 0.27, "Se": -0.3}, "charges_of_unlike_sites_e": {"Ni1": 0.54, "Ni2": 0.39, "Se1": -0.33, "Se2": -0.27}, "mean_basin_volumes_Å3": {"Ni": 12.6, "Ir": 16.9, "Se": 21.7}}, "structure": {"cell": {"a": 7.06, "b": 7.24, "c": 10.092}, "sites": [["Ni", "4c", 0.25, 0.25, 0.25], ["Ni", "4e", 0, 0.25, 0.6289], ["Ir", "4a", 0, 0, 0], ["Se", "8h", 0, 0.016, 0.2455], ["Se", "8i", 0.2382, 0.25, 0.0096]], "relaxed_in": "r²SCAN", "starting_structure": "a guess, made by putting other elements into a known structure and scaling its cell"}, "ground_state": {"method": "r²SCAN", "program": "our DFT code", "energy_above_hull_meV_per_atom": 15, "magnetic_order": "ferrimagnetic"}, "notes_on_the_results": {"notes": ["The remaining notes are on the crystal's structure and ground state.", "DFT often gives a metal weak moments that the real one lacks, so this one's may not be real."]}, "run_times": {"this_property": ["Our DFT code, r²SCAN single point with Bader charges (14 atoms, 384 k-points, spin-polarised): 3.1 min on 16 vCPUs (Intel Xeon)."]}}